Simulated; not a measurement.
{"film": "amorphous Sn–Zn oxide (Sn:Zn = 2:1)", "defect": "an oxygen vacancy", "series": "Oxygen vacancies in amorphous Sn–Zn oxide (Sn:Zn = 2:1), from site to site", "method": "Plane-wave PAW DFT in our DFT code, at the one k-point (¼, ¼, ¼) and at the film's own fixed lattice. r²SCAN found the structures, with the middle of a smooth cutoff at 330 eV in the searches and then at 540 eV. HSE06, DD-PBE0 and HISS are single points at those structures, at 510 eV. DD-PBE0 has 1/ε∞ = 0.261 of exact exchange, by the film's calculated ε∞, and HISS is a double range-separated hybrid. An even number of electrons was relaxed without spin, and then tested for a lower magnetic state in r²SCAN, but in the hybrids only at saddles with a narrow gap. \"HSE06, relaxed\" is no single point, but has each structure converged again in HSE06. At each charge DFT relaxed starting structures about the site, and for a full shell that stayed there a learned potential proposed more. The lowest form at the site was taken, which needn't be the lowest in the cell. Where hops were searched, it then settled, step by step, into any lower minimum that it reaches with its electrons kept, either over less than 0.2 eV or, if that minimum is no hop away, by a way no higher than its lowest hop. Values are for the settled form unless they say otherwise. A vacancy lies at that O site of the perfect film which is left over when all O are matched to those by the least movement, so it can move while trapped electrons stay on some of the same metals. An ionised one often settles at another site, and its main level then includes that move. Annealing, which wasn't done, would let an ionised one find lower sites and the glass close up further about it, and so raise its levels. Where no other start held two electrons, some moved metals or an O by 1 to 3 Å to make room for them, and how fast such a form arises is unknown. A hop moves an O or H by over 1.5 Å to another site, or changes what an H is bonded to. It keeps any trapped electrons at every minimum and saddle on its way, and in r²SCAN has a barrier back of at least 0.15 eV. Its barrier is r²SCAN's highest saddle over the start, with no zero-point energy or correction for images. Where it has several, those within 0.1 eV of that one were tested too, and some lower ones, as where its prefactor is large. Its rate adds the waiting time over any of them that lengthens the wait by a quarter or more in some method. An untested one may still be the slowest. A rate is along that one way, and counts no time in any minimum but the start. A hop's end may fall further. A single hop may be undone, so these aren't the activation energies of diffusion. Climbing-image nudged elastic bands (NEBs) ran towards the likeliest neighbouring minima. A saddle was sought at each hump, and any that converged was relaxed down both sides, until saddles, or NEBs with no hump, joined the two ends, or a few rounds had run. The lowest hops found are given, with each sort of end in turn. Rates are from harmonic transition-state theory with quantum modes and no thermal expansion, times Skodje and Truhlar's tunnelling factor for a parabolic barrier. A prefactor is one saddle's rate divided by exp(−barrier/kT), so it includes the zero-point energy, which the barrier leaves out. Every method's rate has r²SCAN's prefactor, in which any other mode within 15 cm⁻¹ of zero counts as 15. The modes are the whole cell's, at the lower cutoff. Structures and charges are r²SCAN's. A metal counts as bonded to O and to H within 2.6 and 2.35 Å for Sn and 2.5 and 2.25 Å for Zn. A bond to O is broken or made if it passes that by 0.15 Å on both sides. Coordinates are in Å from the O, the vacant site, the H or the middle of two H.", "film's_making": "The film is modelled by 6 cubic and periodic cells of 152 atoms, with no surface and no hydrogen of their own. They're fully oxidised (Sn at +4, Zn at +2), so no cation dopes them, and they have no carriers. A learned potential cooled each from a melt, at 30 K/ps from 1,900 to 700 K, at no pressure. Its cations began mixed at random, and cells so small can't show whether they would separate. r²SCAN relaxed the cells to zero pressure, though a cube keeps a shear stress, mostly of 1 to 2 GPa, and aged them: it put a vacancy (neutral, and +2) or a proton at each O, or a hydride beside each metal atom, relaxed, undid that and relaxed again, and kept forms that were over 0.04 eV lower with no O–O or metal–metal bond. A wider search can still find lower ones. A sputtered or ALD film isn't made so, and its structure may differ.", "known_errors": "A random sample of defects was repeated, across some tens of amorphous oxides of In or Sn with various other cations. At the same structures, 55 r²SCAN barriers differed in VASP by 0.04 eV (root mean square; 5% of their mean). Against the RPA at the same structures, 227 barriers differed by 14% of their mean in r²SCAN, 8% in HSE06, 7% in DD-PBE0 and 18% in HISS (root mean squares). On average r²SCAN's were 7% lower, and HISS's 7% higher. The following tests are of the same methods in amorphous In–Ga–Zn oxides, and not in this film. At 34 sites r²SCAN's search was repeated with twice the effort and another seed. Of their 50 lowest barriers, 37 stayed within 0.05 eV. The rest moved by a median of 24%, and three several-fold, mostly as the defect began in another form. At the full cutoff and with opposite finite differences, 12 hops' r²SCAN prefactors moved by 0.08 of a decade (root mean square; 20%), but the harmonic approximation itself wasn't tested. Converged again in cells eight times as large, in r²SCAN at the lower cutoff, 61 barriers moved by 0.10 eV (root mean square; 12% of their mean), and most where the defect rearranges the film widely. Nine more had saddles whose filled level lay over r²SCAN's conduction edge or within 0.3 eV of it, and at least four of those ionised. Even with their electrons kept at the defect, the nine fell by 25% on average (17% in HSE06 at those structures), and two by over 75%. ", "lab_check": "Nothing that this method gives for defects in this film has been checked against measurements. Against six measured amorphous oxides with Sn or Mg, HSE06's gaps were on average 31% too narrow, and HISS's and DD-PBE0's 12 and 15% off (root mean squares). What follows is of the same method in oxides of In, Ga and Zn alone. We found no measured barrier or rate that is known to be this defect's, so these values are unchecked. Models of films' anneals and transistors' drift that were built on like calculations have missed their tests against measurements.", "cell": {"atoms": "Sn38 Zn19 O95", "side_Å": 12.49, "film's_density_g/cm³": 6.33}, "site": "cell 1, site 106 (Sn4), an O that was chosen at random, apart from its cell's others", "charges": [{"charge": "+2", "start": {"vacant_O_site_in_the_perfect_film,_which_isn't_the_chosen_one": {"its_metals_(and_how_many_O_each_has)": "Zn at 2.01 Å (5 O), Sn at 2.06 Å (6 O), Sn at 2.10 Å (6 O)", "Bader_charge_e": -1.28, "electron's_potential_energy_over_the_mean_at_O_eV": 0.07}}, "search": "13 relaxations at neighbouring places, 24 NEBs and 19 saddles", "hops": [{"hop": "the vacancy moves", "saddles_on_the_way": 3, "at_the_highest": "a rearrangement on the way", "film's_change": {"furthest_move": "O by 1.95 Å", "move_over_0.5_Å": "3 O, 1 Zn and 1 Sn", "bonds_broken": "3 Sn–O and 2 Zn–O", "bonds_made": "2 Sn–O and 2 Zn–O"}, "saddle": {"its_unstable_mode_moves_most": "O", "moving_O's_metals": "Zn at 2.05 Å (4 O), Sn at 2.12 Å (6 O), Sn at 2.59 Å (6 O)", "atoms_within_3.5_Å_of_the_moving_O_xyz": "O 0.00 0.00 0.00; Zn -1.14 1.47 -0.87; Sn -0.23 -2.05 -0.48; Sn -1.38 -0.44 2.14; O -1.86 -1.88 0.78; Sn 2.36 -0.24 -1.42; O 1.14 -1.73 -1.98; O 2.77 -0.67 0.50; Zn 0.47 2.49 1.40; O -2.37 0.21 -1.72; O -2.73 0.63 0.96; O 0.96 -2.57 1.13; O -1.33 2.91 0.60; O -1.12 1.47 2.82", "imaginary_wavenumber_cm⁻¹": 148}, "end": {"metals_about_the_emptied_site": "Sn2Zn"}, "end_over_the_start_eV": {"r²SCAN": 0.29, "HSE06": 0.31, "DD-PBE0": 0.32, "HISS": 0.42, "HSE06, relaxed": 0.31}, "barrier_eV": {"r²SCAN": 0.78, "HSE06": 0.81, "DD-PBE0": 0.83, "HISS": 0.96, "HSE06, relaxed": 0.81}, "barrier's_range_across_methods": {"eV": 0.18, "percent_of_their_mean": 22}, "repeats": [{"method": "Exact exchange with RPA correlation in our DFT code, on r²SCAN's orbitals, with a screening cutoff of 200 eV and at the same k-point and structures. The program warns of so coarse a mesh, but in one InGaZnO₄ cell a 2×2×2 one moved a level and two barriers by under 0.01 eV (about 1% of a barrier).", "barrier_eV": 0.81}], "zero-point_change_eV": -0.06, "rates": {"100 °C": {"prefactor_THz": 89.0, "log10_of_the_rate_per_second": {"r²SCAN": 3.5, "HSE06": 2.9, "DD-PBE0": 2.7, "HISS": 1.0, "HSE06, relaxed": 3.0}, "range_in_decades": 2.5}, "250 °C": {"prefactor_THz": 74.0, "log10_of_the_rate_per_second": {"r²SCAN": 6.4, "HSE06": 6.0, "DD-PBE0": 5.8, "HISS": 4.6, "HSE06, relaxed": 6.1}, "range_in_decades": 1.8}, "400 °C": {"prefactor_THz": 68.0, "log10_of_the_rate_per_second": {"r²SCAN": 8.0, "HSE06": 7.7, "DD-PBE0": 7.6, "HISS": 6.7, "HSE06, relaxed": 7.8}, "range_in_decades": 1.4}}}, {"hop": "the vacancy moves", "saddles_on_the_way": 1, "film's_change": {"furthest_move": "O by 2.08 Å", "move_over_0.5_Å": "3 O and 3 Zn", "bonds_broken": "2 Sn–O and 3 Zn–O", "bonds_made": "2 Zn–O"}, "saddle": {"its_unstable_mode_moves_most": "Zn", "moving_O's_metals": "Sn at 1.92 Å (5 O), Zn at 1.99 Å (5 O)", "atoms_within_3.5_Å_of_the_moving_O_xyz": "O 0.00 0.00 0.00; Sn 1.11 -1.55 -0.26; Zn -0.42 0.73 1.81; Zn -2.67 0.41 0.07; O 0.89 -1.21 -2.44; O -0.57 -1.03 2.65; O 1.96 1.85 -1.08; O -0.15 2.63 1.56; Sn 1.38 0.88 -2.67; O -2.20 2.05 -0.87; O 1.67 -2.19 1.55; O -0.14 -3.07 -0.74; Zn 1.07 3.06 0.12; O 1.56 0.88 2.72; O -2.55 1.53 1.72; O -0.42 1.41 -3.13", "imaginary_wavenumber_cm⁻¹": 84}, "end": {"metals_about_the_emptied_site": "Sn2Zn"}, "end_over_the_start_eV": {"r²SCAN": 1.04, "HSE06": 1.06, "DD-PBE0": 1.07, "HISS": 1.04, "HSE06, relaxed": 1.05}, "barrier_eV": {"r²SCAN": 1.25, "HSE06": 1.27, "DD-PBE0": 1.28, "HISS": 1.29, "HSE06, relaxed": 1.27}, "barrier's_range_across_methods": {"eV": 0.04, "percent_of_their_mean": 3}, "zero-point_change_eV": -0.03, "rates": {"100 °C": {"prefactor_THz": 140.0, "log10_of_the_rate_per_second": {"r²SCAN": -2.7, "HSE06": -3.1, "DD-PBE0": -3.2, "HISS": -3.2, "HSE06, relaxed": -3.0}, "range_in_decades": 0.5}, "250 °C": {"prefactor_THz": 140.0, "log10_of_the_rate_per_second": {"r²SCAN": 2.1, "HSE06": 1.9, "DD-PBE0": 1.8, "HISS": 1.7, "HSE06, relaxed": 1.9}, "range_in_decades": 0.4}, "400 °C": {"prefactor_THz": 130.0, "log10_of_the_rate_per_second": {"r²SCAN": 4.8, "HSE06": 4.6, "DD-PBE0": 4.5, "HISS": 4.5, "HSE06, relaxed": 4.7}, "range_in_decades": 0.3}}}, {"hop": "the vacancy moves", "saddles_on_the_way": 1, "film's_change": {"furthest_move": "O by 2.26 Å", "move_over_0.5_Å": "5 O and 1 Zn", "bonds_broken": "3 Sn–O and 2 Zn–O", "bonds_made": "2 Sn–O and 3 Zn–O"}, "saddle": {"its_unstable_mode_moves_most": "O", "moving_O's_metals": "Sn at 1.90 Å (5 O), Sn at 1.97 Å (7 O)", "atoms_within_3.5_Å_of_the_moving_O_xyz": "O 0.00 0.00 0.00; Sn -0.04 -0.27 1.88; Sn 1.32 -0.65 -1.31; O -0.32 -0.10 -2.51; O 2.91 0.13 0.33; O 1.82 -2.30 -0.17; O -1.66 0.87 2.29; O 1.16 1.13 2.64; O 1.62 1.66 -2.11; Zn 2.35 1.85 1.04; O -1.30 -1.73 2.44; O -0.23 3.35 0.21; Zn -1.60 2.62 1.36; O 1.72 -1.43 2.56", "imaginary_wavenumber_cm⁻¹": 91}, "end": {"metals_about_the_emptied_site": "Sn2Zn"}, "end_over_the_start_eV": {"r²SCAN": 0.61, "HSE06": 0.78, "DD-PBE0": 0.8, "HISS": 1.05, "HSE06, relaxed": 0.78}, "barrier_eV": {"r²SCAN": 1.33, "HSE06": 1.51, "DD-PBE0": 1.53, "HISS": 1.81, "HSE06, relaxed": 1.5}, "barrier's_range_across_methods": {"eV": 0.48, "percent_of_their_mean": 31}, "zero-point_change_eV": -0.1, "rates": {"100 °C": {"prefactor_THz": 1500.0, "log10_of_the_rate_per_second": {"r²SCAN": -2.8, "HSE06": -5.2, "DD-PBE0": -5.5, "HISS": -9.3, "HSE06, relaxed": -5.1}, "range_in_decades": 6.5}, "250 °C": {"prefactor_THz": 1100.0, "log10_of_the_rate_per_second": {"r²SCAN": 2.2, "HSE06": 0.5, "DD-PBE0": 0.3, "HISS": -2.4, "HSE06, relaxed": 0.6}, "range_in_decades": 4.6}, "400 °C": {"prefactor_THz": 940.0, "log10_of_the_rate_per_second": {"r²SCAN": 5.0, "HSE06": 3.7, "DD-PBE0": 3.5, "HISS": 1.4, "HSE06, relaxed": 3.7}, "range_in_decades": 3.6}}}]}, {"charge": "0", "start": {"vacant_O_site_in_the_perfect_film": {"its_metals_(and_how_many_O_each_has)": "Sn at 2.12 Å (6 O), Sn at 2.12 Å (6 O), Sn at 2.17 Å (6 O), Sn at 2.46 Å (6 O)", "Bader_charge_e": -1.32, "electron's_potential_energy_over_the_mean_at_O_eV": -0.53}, "trapped_electrons": {"of_the_highest_filled_level": "Sn with 5 O has 17% (and gains 0.61 e), Sn with 5 O has 9% (and gains 0.40 e), Sn with 5 O has 5% (and gains 0.18 e)", "closest_of_those_metals": "Sn–Sn at 3.01 Å, against 3.14 in the perfect film"}}, "search": "13 relaxations at neighbouring places, 12 NEBs and 12 saddles", "ionising": "It can give electrons to the conduction band. In r²SCAN the lowest such way found has its top 0.20 eV over the start. That is only an upper bound, and has no rate, since the band lies well over its true edge at this k-point.", "hops": "None with a converged saddle and its electrons trapped all the way was found within about 3.5 eV, which doesn't show that there is none.", "notes": ["The search went on past any minimum in which its electrons stayed on the same two metals, or in the same lone pair of a Sn, Sb or Ge, and counted that as its own site."]}], "note_on_the_runs": "A run of rough relaxations has up to four, with the time of all and the steps of the longest.", "run_times": ["rough r²SCAN relaxations of a search, in our DFT code, 8 runs (151 atoms): 116 to 766 s each on 4 vCPUs (AMD EPYC, Intel Xeon).", "rough r²SCAN bands, with their saddles and descents, in our DFT code, 36 runs (151 atoms): 134 to 3,131 s each on 4 vCPUs (AMD EPYC, Intel Xeon).", "r²SCAN saddle search and single point, in our DFT code, 4 runs (151 atoms): 528 to 950 s each on 8 vCPUs (Intel Xeon).", "single points in HSE06, DD-PBE0, HISS, with the search for lower states, in our DFT code, 6 runs (151 atoms): 37 to 57 s each on one H100.", "HSE06 saddle search and single point, in our DFT code, 3 runs (151 atoms): 28 to 33 s each on one H100.", "r²SCAN relaxation and single point, in our DFT code, 3 runs (151 atoms): 258 to 405 s each on 8 vCPUs (Intel Xeon).", "HSE06 relaxation and single point, in our DFT code, 3 runs (151 atoms): 21 to 23 s each on one H100.", "the whole cell's rough r²SCAN force constants, by finite differences, in our DFT code, 6 runs (151 atoms): 145 to 169 s each on one H100.", "single point with r²SCAN, then the RPA, in our DFT code, 2 runs (151 atoms): 75 to 76 s each on one H100.", "single points in r²SCAN, HSE06, DD-PBE0, HISS, with the search for lower states, in our DFT code, 3 runs (151 atoms): 42 to 45 s each on one H100."]}